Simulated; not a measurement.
{"series": "Adsorption of chlorinating gases on TiN(111), with a full layer of O in the places of the next N, and H on one O in three", "what_changes": "the gas", "about": "These values are gathered from the members' own records, and the series may have further members that aren't given here. A pair of members is compared in the methods that have both. The methods disagree on it if two put it in opposite orders, each by more than any stated margin, and it's otherwise too close to tell if one is within that margin. Signs are counted likewise. A percentage is null where the mean size is within the margin. Agreement between methods doesn't show that they're right.", "quantities": [{"quantity": "adsorption energy, in eV", "methods_and_checks": ["Plane-wave PAW DFT, with one adsorbate in a periodic slab's cell. A learned potential proposed the poses, r²SCAN+rVV10 relaxed the best, and the other functionals took its lowest structure, which they relaxed again on metals and left as it was elsewhere, so another form may be lower in them. Each value is for the lowest structure found in which the adsorbate stays whole, counted from the clean slab and the free adsorbate, and is negative for binding. A member that reacted in every start, or in effect in its lowest structure, is missing. Reactions weren't searched for and no barrier was calculated, so a member with no remark on a lower product may be only metastable too. Members can also differ in their cell, as each one's coverage shows, and unlike surfaces in their slab's thickness and in how fully they're ended."], "members": [{"member": "HCl", "note": "1.1 per nm²; hydrogen-bonded; its class is unchecked against measurements", "r²SCAN+rVV10": -0.58, "rev-vdW-DF2": -0.53, "vdW-DF2": -0.44}, {"member": "Cl2", "note": "1.1 per nm²; no bond to the surface; the search also met a lower product of a reaction, at -3.96 eV in r²SCAN+rVV10; its class is unchecked against measurements", "r²SCAN+rVV10": -0.49, "rev-vdW-DF2": -0.46}, {"member": "BCl3", "note": "1.1 per nm²; B bonded to the surface's O at 1.47 Å, hydrogen-bonded; its class is unchecked against measurements", "r²SCAN+rVV10": -1.33, "rev-vdW-DF2": -1.22, "vdW-DF2": -0.81}], "agreement": {"margin": 0.05, "all methods": {"on_each_member's_sign": {"agree": 3, "disagree": 0}, "on_each_pair's_order": {"agree": 3, "disagree": 0}}, "rev-vdW-DF2 against r²SCAN+rVV10": {"on_each_member's_sign": {"agree": 3, "disagree": 0}, "on_each_pair's_order": {"agree": 3, "disagree": 0}, "mean_difference": 0.0633, "mean_absolute_difference_as_percent_of_the_mean_size": 7.9, "mean_absolute_difference_in_changes_between_members_as_percent_of_their_mean_size": 9.5}, "vdW-DF2 against r²SCAN+rVV10": {"on_each_member's_sign": {"agree": 2, "disagree": 0}, "on_each_pair's_order": {"agree": 1, "disagree": 0}, "mean_difference": 0.33, "mean_absolute_difference_as_percent_of_the_mean_size": 34.6, "mean_absolute_difference_in_changes_between_members_as_percent_of_their_mean_size": 50.7}}}]}